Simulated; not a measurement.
{"formula": "EuY3S6", "space_group": "P2_1/m", "property": "magnetic ground state among collinear orders", "method": {"name": "r²SCAN", "program": "dft", "known_error": "On compounds whose moments are Eu's in our tests, it told rightly whether a magnet has a net moment or is an antiferromagnet in 40 of 65, gave a net moment to 25 of the 51 antiferromagnets, and gave moments to all 6 that have no magnetic order. Its competing phases and elements may have used any of our builds. Put on one zero, their energies agreed within 0.13 meV per atom in nine of ten, but about one magnetic run in fifty ended in another state."}, "notes": ["The moments are spins alone, and a site's is that within a sphere whose radius is about 0.4 of its atom's shortest bond.", "A label such as S1 counts that element's sites, in the structure's order.", "The polarisation is averaged over about 0.1 eV.", "Eu's filled 4f levels lie too high, and can add states of one spin at the Fermi level, so the polarisation may be far too large.", "r²SCAN puts Eu's filled 4f levels too high, which narrows the gap of a compound of divalent Eu or closes it, and its volume can be 5% too small.", "r²SCAN can choose the wrong magnetic order in a metal."], "caution": "Some of these results are doubtful; see the notes after them.", "structure": {"cell": {"a": 11.052, "b": 3.99, "c": 11.365, "beta": 108.47}, "sites": [["Eu", "2e", 0.047, 0.25, 0.1909], ["Y", "2e", 0.1601, 0.25, 0.5844], ["Y", "2e", 0.4373, 0.25, 0.333], ["Y", "2e", 0.6815, 0.25, 0.0024], ["S", "2e", 0.1197, 0.25, 0.9607], ["S", "2e", 0.3967, 0.25, 0.5609], ["S", "2e", 0.4769, 0.25, 0.1124], ["S", "2e", 0.738, 0.25, 0.7727], ["S", "2e", 0.802, 0.25, 0.2507], ["S", "2e", 0.917, 0.25, 0.5931]], "relaxed_in": "r²SCAN", "starting_structure": "a guess, made by putting other elements into another crystal's structure, and relaxing or resizing it with learned potentials"}, "values": {"magnetic_order": "ferromagnetic", "kind_of_order_is_decided_in_this_method": false, "net_moment_μB_per_formula_unit": 6.19, "magnetisation_T": 0.3, "site_moments_μB": {"Eu": 6.42, "S1": -0.13, "S4": -0.05, "S5": -0.06}, "spin_polarisation_at_fermi_level_percent": 75, "list_of_orders": [{"order": "spins opposed in none of the Eu–Eu pairs at 3.99 Å, none at 4.59 Å, all at 7.68 Å and all at 10.44 Å", "energy_meV_per_magnetic_atom": -0.2}, {"order": "parallel spins", "energy_meV_per_magnetic_atom": 0}, {"order": "spins opposed in none of the Eu–Eu pairs at 3.99 Å, none at 4.59 Å, all at 7.68 Å and none at 10.44 Å", "energy_meV_per_magnetic_atom": 0.1}, {"order": "spins opposed in all of the Eu–Eu pairs at 3.99 Å, half at 4.59 Å, half at 7.68 Å and half at 10.44 Å", "energy_meV_per_magnetic_atom": 0.2}]}, "ground_state": {"method": "r²SCAN", "program": "dft", "energy_above_hull_meV_per_atom": 34}, "notes_on_the_results": {"notes": ["By their coarse meshes of k-points, the list's energies can be several meV off.", "The magnetic order is undecided, since the lowest states are too close to rank with confidence. One of them has opposed spins and no net moment, and the values are for another.", "This is the lowest state found from nine collinear starts. The list's distances and energies, per Eu, are from rougher runs with fewer k-points, on the structure relaxed from parallel spins. The differences below zero are too small for those runs to tell, and the lowest had no final run. The list leaves out further states, from +0.2 up.", "It isn't a half-metal: the minority spin has a gap of 1.83 eV, but the Fermi level lies 0.26 eV below it."]}}